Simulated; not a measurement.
{"formula": "SrAu9Al3", "space_group": "C2/m", "property": "orbital make-up of the electronic states", "method": {"name": "r²SCAN, with Löwdin's projections of the states", "program": "our DFT code", "known_error": "In our tests on 61 crystals, our DFT code and VASP agreed within 0.05 eV on a centre and 1 point on a share nine times in ten, but another choice of orbitals often changes a share by 10 to 60% of itself, and typically moves a centre by 0.1 eV, or by 0.3 for an early metal's d and 0.7 for a metal's p."}, "notes": ["Our DFT code projects the states on free atoms' orbitals, made orthogonal by Löwdin's method, and our own script averages over energy, so counts and shares are approximate.", "A shell's centre is the mean energy of the middle 80% of its filled states, over all its element's atoms, and its marks are the means around their 10% and 90% points. Its count includes its share of the bonds, so a formally empty shell has one too.", "Energies are from the Fermi level, and states are counted down to −12 eV, or −17 for Al 3p. A shell may have gaps between its marks, so its centre is a mean and needn't be a level. Weight in a distant band can pull a mark far out, and the centre too.", "Densities of states are of both spins, and are converged to about 5%, except beside narrow peaks and in dips. Those at the Fermi level are averaged over about 0.1 eV, so beside a steep edge they take in its tail.", "The empty d shell of Sr is projected on for the shares, and not for the counts.", "The d shell of Sr is wide enough to take in part of the neighbours' states, so its weight at the Fermi level can be too high.", "These states are calculated without spin–orbit coupling, which would split Au 5d."], "caution": "Some of these results are doubtful; see the notes after them.", "values": {"filled_shells": {"Au 5d": {"electrons_per_atom": 9.7, "centre_eV": -4.89, "lower_mark_eV": -6.6, "upper_mark_eV": -3.1}, "Al 3p": {"electrons_per_atom": 2.6, "centre_eV": -4.3, "lower_mark_eV": -8.0, "upper_mark_eV": -0.6}}, "states_at_the_fermi_level_per_eV_per_atom": 0.3, "mean_states_per_eV_per_atom_in_ranges_from_the_fermi_level": {"−1.5 to 0 eV": 0.29, "−0.3 to 0 eV": 0.3, "0 to 0.3 eV": 0.28, "0 to 1.5 eV": 0.3}, "shares_at_the_fermi_level_percent": {"Al 3p": 29, "Au 5d": 19, "Sr 4d": 9, "the rest": 44}, "states_at_the_fermi_level_per_eV_per_atom_of_its_element": {"Sr 4d": 0.35, "Au 5d": 0.08, "Al 3p": 0.37}}, "structure": {"cell": {"a": 5.441, "b": 13.643, "c": 6.754, "beta": 108.21}, "sites": [["Sr", "2a", 0, 0, 0], ["Au", "2c", 0, 0, 0.5], ["Au", "8j", 0.0754, 0.3889, 0.2196], ["Au", "8j", 0.1277, 0.177, 0.327], ["Al", "2d", 0, 0.5, 0.5], ["Al", "4e", 0.25, 0.25, 0]], "relaxed_in": "r²SCAN", "starting_structure": "a guess, made by putting other elements into another crystal's structure, and relaxing or resizing it with learned potentials"}, "ground_state": {"method": "r²SCAN", "program": "our DFT code", "energy_above_hull_meV_per_atom": 7, "magnetic_order": "none"}, "notes_on_the_results": {"notes": ["Within 1.5 eV of the Fermi level the density of states, per eV and atom and averaged over about 0.1 eV, is highest (0.32) at +0.60 eV. Within 1.5 eV of the Fermi level it is lowest (0.25) at −1.45 eV.", "The rest of the states lies in shells that aren't named, such as most elements' outer s, or in no orbital, as between the atoms. At the Fermi level it is so large that the named shells are a poor description. Most metals' empty p shells aren't projected on, so their neighbours' counts and shares take in part of that weight."]}, "run_times": {"this_property": ["Our DFT code, r²SCAN single point with density of states, 2 runs (13 atoms, 384 k-points, 1,960-point k-mesh for the density of states): 74 s each on 16 vCPUs (AMD EPYC).", "Of these, the runs added for the analysis of the shells (methods run: r²SCAN) used 20 vCPU-minutes.", "Of these, the runs added for the analysis of the Fermi level (methods run: r²SCAN) used 20 vCPU-minutes.", "A calculation may also rest on runs that weren't added for it."]}}